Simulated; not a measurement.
{"material": "Pm-3m CsAu(110) on P6₃mc CdS(11-20)", "family": "junctions of semiconductors and insulators", "design": {"substrate": "CdS", "film": "CsAu", "fit": 1}, "method": "One abrupt interface between two stoichiometric slabs in vacuum, at 0 K, with the film strained to the substrate. Indices are on the axes of each space group's standard setting. Each crystal was relaxed beforehand in r²SCAN+rVV10 in VASP. The learned potential PET-MAD ranked its faces and endings, and with D3 chose the arrangement, and but for magnetic metals and some other magnets set the film's thinning and inner displacements and each slab's far face, which DFT holds as they are. r²SCAN+rVV10 in our DFT code (PAW, 480 eV, dipole correction) relaxed up to 6 Å on each side of the interface, and the same atoms of each slab alone, for up to three pairs of endings. The values are those of the pair with the highest work of separation less the cost of its two cuts, which is the potential's less what the bare slabs gain in DFT. Band edges are those of the unstrained bulk crystals in HSE06, plus any spin–orbit shift from r²SCAN in VASP, lined up by the atoms' potentials in each slab's middle, and followed to the interface along any field there.", "check_against_measurements": {"summary": "The valence offsets were compared with published measurements on 103 pairs, whatever face was measured, and the conduction offsets on 40, many of them derived from measured gaps. They were 0.91 and 0.93 eV off (root mean square). Half of the valence offsets were within 0.38 eV, but 19 missed by over 1 eV, and the worst by 3.9 eV. Sorted afterwards, those with a face that is said to be made neutral by a partly filled plane, or with a warning of a field, did no better than predicting no change, and those with a gap of over 6 eV were about 1.2 eV off. The work and the dipole are unchecked. About a fifth of the library was added after this comparison: most of its magnets, ordered alloys and semimetals, every crystal of over 24 atoms, and those with Pr, Nd or a noble gas.", "properties": {"valence offset": {"bar": "missed, with a mean error in a change of 0.92 eV, against a bar of 0.35 and 1.76 for predicting no change", "least_change_taken_as_resolved": "0.95 eV"}, "conduction offset": {"bar": "missed, with a mean error in a change of 0.70 eV, against a bar of 0.35 and 1.42 for predicting no change", "least_change_taken_as_resolved": "0.95 eV"}}}, "warnings": ["Nothing tests how far the two crystals would react in time, or whether this interface could be grown. Other faces, endings or oxygen contents can give very different values."], "substrate": {"formula": "CdS", "space_group": "P6_3mc", "lattice_lengths_A": [4.149, 4.149, 6.761], "face": "(11-20)", "cells_in_the_ending": 1, "outer_planes_before_relaxing": "Cd₂S₂, Cd₂S₂ at 2.1 Å", "on_the_relaxed_bare_face": "each element's outermost atom lies at a depth of 0.0 Å for S and 0.6 Å for Cd", "hse06_gap_eV": 2.19, "r2scan_rvv10_gap_without_spin_orbit_coupling_eV": 1.59, "spin_orbit_coupling_included": true, "bare_ionisation_energy_eV": 6.67, "bare_electron_affinity_eV": 4.48}, "film": {"formula": "CsAu", "space_group": "Pm-3m", "lattice_lengths_A": [4.21, 4.21, 4.21], "face": "(110)", "cells_in_the_ending": 1, "outer_planes_before_relaxing": "CsAu, CsAu at 3.0 Å", "on_the_relaxed_bare_face": "each element's outermost atom lies at a depth of 0.0 Å for Cs and 0.2 Å for Au", "note": "The lattice lengths are the unstrained crystal's, and the bare levels the strained film's.", "hse06_gap_eV": 1.07, "r2scan_rvv10_gap_without_spin_orbit_coupling_eV": 1.21, "spin_orbit_coupling_included": true, "bare_ionisation_energy_eV": 3.41, "bare_electron_affinity_eV": 2.34}, "fit": "6 cells of CsAu(110) on 3 of CdS(11-20), with [1-11] along [1-100], in 145.8 Å² and 204 atoms; the film is strained by −1.4% and −1.7% in the plane and +1.1% along its normal", "values": {"valence_offset_eV": 1.46, "conduction_offset_eV": 0.33, "work_of_separation_J_per_m2": 0.46, "shortest_distance_across_A": 2.8, "interface_dipole_eV": -1.8, "alignment": "staggered (type II), with the lower conduction edge in CdS and the higher valence edge in CsAu"}, "standard_errors": {}, "definitions": {"valence_offset_eV": "The film's valence edge less the substrate's.", "conduction_offset_eV": "The film's conduction edge less the substrate's.", "work_of_separation_J_per_m2": "The energy to part the interface into two relaxed slabs, with the film still strained.", "shortest_distance_across_A": "The shortest distance between an atom of the substrate and one of the film.", "interface_dipole_eV": "How far joining raises the film's levels against the substrate's, from where a common vacuum level puts them."}, "search": ["the learned potential PET-MAD, with D3's dispersion, relaxed 32 placings, and has a work of separation of 0.50 J/m² for this one", "CdS ends, before relaxing and in one cell of its face, in Cd₂S₂, Cd₂S₂ at 2.1 Å", "CsAu ends, before relaxing and in one cell of its face, in CsAu, CsAu at 3.0 Å"], "other_endings": [], "bonding": "shortest distance across 2.80 Å (Au–Cd, the film's atom first); contacts within 1.17 times their covalent radii and 0.7 Å of both atoms' shortest: Au–Cd 3.4 per nm² at 2.80–2.87 Å, Cs–S 5.5 per nm² at 3.28–3.70 Å, Cs–Cd 1.4 per nm² at 3.78–3.85 Å", "structure": {"cell_A": [[0.0, 7.187, 0.0], [-20.282, 0.0, 0.0], [0.0, 0.0, 53.76]], "symbols": "Cd Cd S S Cd Cd S S Cd Cd S S Cd Cd S S Cd Cd S S Cd Cd S S Cd Cd S S Cd Cd S S Cd Cd S S Cd Cd S S Cd Cd S S Cd Cd S S Cd Cd S S Cd Cd S S Cd Cd S S Cd Cd S S Cd Cd S S Cd Cd S S Cd Cd S S Cd Cd S S Cd Cd S S Cd Cd S S Cd Cd S S Cd Cd S S Cd Cd S S Cd Cd S S Cd Cd S S Cs Au Cs Au Cs Au Cs Au Cs Au Cs Au Cs Au Cs Au Cs Au Cs Au Cs Au Cs Au Cs Au Cs Au Cs Au Cs Au Cs Au Cs Au Cs Au Cs Au Cs Au Cs Au Cs Au Cs Au Cs Au Cs Au Cs Au Cs Au Cs Au Cs Au Cs Au Cs Au Cs Au Cs Au Cs Au Cs Au Cs Au Cs Au Cs Au Cs Au Cs Au Cs Au Cs Au Cs Au Cs Au Cs Au Cs Au Cs Au", "substrate_atoms": 108, "positions_from_the_learned_potential_A": [[-13.85, 4.38, 7.23], [-10.47, 2.8, 7.23], [-9.4, 4.92, 6.61], [-12.78, 2.27, 6.61], [-13.53, 1.17, 8.73], [-10.15, 6.02, 8.73], [-9.33, 1.24, 8.83], [-12.72, 5.95, 8.83], [-13.54, 4.77, 10.92], [-10.16, 2.42, 10.92], [-9.33, 4.81, 10.85], [-12.71, 2.37, 10.85], [-13.52, 1.2, 12.95], [-10.14, 5.99, 12.95], [-9.3, 1.2, 12.95], [-12.68, 5.99, 12.95], [-13.52, 4.79, 15.02], [-10.14, 2.4, 15.02], [-9.3, 4.79, 15.02], [-12.68, 2.4, 15.02], [-13.52, 1.2, 17.1], [-10.14, 5.99, 17.1], [-9.3, 1.2, 17.1], [-12.68, 5.99, 17.1], [-13.46, 4.76, 19.16], [-10.06, 2.33, 19.22], [-9.31, 4.76, 19.17], [-12.62, 2.36, 19.16], [-13.46, 1.07, 21.11], [-10.17, 5.85, 21.27], [-9.33, 1.07, 21.33], [-12.76, 5.83, 21.39], [-13.92, 4.37, 23.12], [-10.43, 2.36, 23.19], [-9.38, 4.6, 23.3], [-12.9, 2.14, 23.3], [-7.09, 4.38, 7.23], [-3.71, 2.8, 7.23], [-2.64, 4.92, 6.61], [-6.02, 2.27, 6.61], [-6.77, 1.17, 8.73], [-3.39, 6.02, 8.73], [-2.57, 1.24, 8.83], [-5.96, 5.95, 8.83], [-6.78, 4.77, 10.92], [-3.4, 2.42, 10.92], [-2.57, 4.81, 10.85], [-5.95, 2.37, 10.85], [-6.76, 1.2, 12.95], [-3.38, 5.99, 12.95], [-2.54, 1.2, 12.95], [-5.92, 5.99, 12.95], [-6.76, 4.79, 15.02], [-3.38, 2.4, 15.02], [-2.54, 4.79, 15.02], [-5.92, 2.4, 15.02], [-6.76, 1.2, 17.1], [-3.38, 5.99, 17.1], [-2.54, 1.2, 17.1], [-5.92, 5.99, 17.1], [-6.76, 4.83, 19.18], [-3.42, 2.42, 19.15], [-2.6, 4.84, 19.21], [-5.97, 2.41, 19.2], [-6.76, 1.28, 21.32], [-3.42, 6.21, 21.17], [-2.64, 1.44, 21.37], [-5.96, 6.04, 21.3], [-6.88, 4.7, 23.21], [-3.39, 2.94, 23.42], [-2.43, 5.25, 23.28], [-5.84, 2.42, 23.36], [-0.33, 4.38, 7.23], [-17.23, 2.8, 7.23], [-16.16, 4.92, 6.61], [-19.54, 2.27, 6.61], [-0.01, 1.17, 8.73], [-16.91, 6.02, 8.73], [-16.1, 1.24, 8.83], [-19.48, 5.95, 8.83], [-0.02, 4.77, 10.92], [-16.93, 2.42, 10.92], [-16.09, 4.81, 10.85], [-19.47, 2.37, 10.85], [-20.28, 1.2, 12.95], [-16.9, 5.99, 12.95], [-16.06, 1.2, 12.95], [-19.44, 5.99, 12.95], [-20.28, 4.79, 15.02], [-16.9, 2.4, 15.02], [-16.06, 4.79, 15.02], [-19.44, 2.4, 15.02], [-20.28, 1.2, 17.1], [-16.9, 5.99, 17.1], [-16.06, 1.2, 17.1], [-19.44, 5.99, 17.1], [-0.08, 4.76, 19.05], [-16.96, 2.44, 19.04], [-16.03, 4.78, 19.15], [-19.49, 2.4, 19.21], [-0.15, 1.16, 21.24], [-16.92, 6.01, 21.16], [-16.03, 1.17, 21.07], [-19.46, 6.03, 21.08], [-0.24, 4.38, 22.59], [-17.22, 2.76, 22.47], [-16.35, 4.9, 23.35], [-19.49, 2.29, 23.34], [-15.99, 5.36, 47.15], [-19.37, 4.17, 46.94], [-17.68, 2.97, 44.05], [-17.67, 6.57, 44.14], [-15.99, 5.36, 41.1], [-19.37, 4.16, 41.1], [-17.68, 2.96, 38.09], [-17.68, 6.56, 38.09], [-15.99, 5.36, 35.08], [-19.37, 4.16, 35.08], [-17.68, 2.96, 32.07], [-17.68, 6.56, 32.07], [-15.94, 5.42, 29.05], [-19.39, 4.34, 29.14], [-17.76, 3.28, 26.16], [-17.72, 6.88, 26.35], [-19.37, 0.57, 47.15], [-2.47, 6.56, 46.94], [-0.78, 5.36, 44.05], [-0.77, 1.78, 44.14], [-19.37, 0.57, 41.1], [-2.47, 6.56, 41.1], [-0.78, 5.36, 38.09], [-0.78, 1.77, 38.09], [-19.37, 0.57, 35.08], [-2.47, 6.56, 35.08], [-0.78, 5.36, 32.07], [-0.78, 1.77, 32.07], [-19.4, 0.73, 29.15], [-2.53, 6.58, 29.09], [-0.72, 5.87, 26.11], [-1.64, 2.32, 25.56], [-5.85, 5.36, 47.15], [-9.23, 4.17, 46.94], [-7.54, 2.97, 44.05], [-7.53, 6.57, 44.14], [-5.85, 5.36, 41.1], [-9.23, 4.16, 41.1], [-7.54, 2.96, 38.09], [-7.54, 6.56, 38.09], [-5.85, 5.36, 35.08], [-9.23, 4.16, 35.08], [-7.54, 2.96, 32.07], [-7.54, 6.56, 32.07], [-5.85, 5.19, 28.95], [-9.25, 4.07, 29.12], [-7.5, 2.52, 26.23], [-7.35, 5.99, 25.72], [-2.46, 2.97, 47.15], [-5.85, 1.77, 46.94], [-4.16, 0.57, 44.05], [-4.15, 4.18, 44.14], [-2.47, 2.96, 41.1], [-5.85, 1.77, 41.1], [-4.16, 0.57, 38.09], [-4.16, 4.16, 38.09], [-2.47, 2.96, 35.08], [-5.85, 1.77, 35.08], [-4.16, 0.57, 32.07], [-4.16, 4.16, 32.07], [-2.44, 2.94, 29.09], [-5.73, 1.57, 29.12], [-4.27, 0.05, 25.64], [-4.04, 3.69, 26.2], [-9.23, 0.57, 47.15], [-12.61, 6.56, 46.94], [-10.92, 5.36, 44.05], [-10.91, 1.78, 44.14], [-9.23, 0.57, 41.1], [-12.61, 6.56, 41.1], [-10.92, 5.36, 38.09], [-10.92, 1.77, 38.09], [-9.23, 0.57, 35.08], [-12.61, 6.56, 35.08], [-10.92, 5.36, 32.07], [-10.92, 1.77, 32.07], [-9.19, 0.47, 29.06], [-12.59, 6.6, 29.08], [-10.87, 5.38, 26.09], [-10.81, 1.7, 25.95], [-12.61, 2.97, 47.15], [-15.99, 1.77, 46.94], [-14.3, 0.57, 44.05], [-14.29, 4.18, 44.14], [-12.61, 2.96, 41.1], [-15.99, 1.77, 41.1], [-14.3, 0.57, 38.09], [-14.3, 4.16, 38.09], [-12.61, 2.96, 35.08], [-15.99, 1.77, 35.08], [-14.3, 0.57, 32.07], [-14.3, 4.16, 32.07], [-12.62, 2.96, 29.0], [-15.99, 1.81, 29.05], [-14.4, 0.54, 25.82], [-14.14, 4.23, 26.01]], "relaxed_positions_A": [[-13.85, 4.38, 7.23], [-10.47, 2.8, 7.23], [-9.4, 4.92, 6.61], [-12.78, 2.27, 6.61], [-13.53, 1.17, 8.73], [-10.15, 6.02, 8.73], [-9.33, 1.24, 8.83], [-12.72, 5.95, 8.83], [-13.54, 4.77, 10.92], [-10.16, 2.42, 10.92], [-9.33, 4.81, 10.85], [-12.71, 2.37, 10.85], [-13.52, 1.2, 12.95], [-10.14, 5.99, 12.95], [-9.3, 1.2, 12.95], [-12.68, 5.99, 12.95], [-13.52, 4.79, 15.02], [-10.14, 2.4, 15.02], [-9.3, 4.79, 15.02], [-12.68, 2.4, 15.02], [-13.52, 1.2, 17.1], [-10.14, 5.99, 17.1], [-9.3, 1.2, 17.1], [-12.68, 5.99, 17.1], [-13.47, 4.75, 19.18], [-10.05, 2.33, 19.24], [-9.3, 4.76, 19.16], [-12.61, 2.36, 19.13], [-13.45, 1.06, 21.1], [-10.17, 5.85, 21.28], [-9.33, 1.07, 21.34], [-12.75, 5.82, 21.37], [-13.89, 4.39, 23.19], [-10.45, 2.33, 23.25], [-9.38, 4.58, 23.28], [-12.93, 2.11, 23.28], [-7.09, 4.38, 7.23], [-3.71, 2.8, 7.23], [-2.64, 4.92, 6.61], [-6.02, 2.27, 6.61], [-6.77, 1.17, 8.73], [-3.39, 6.02, 8.73], [-2.57, 1.24, 8.83], [-5.96, 5.95, 8.83], [-6.78, 4.77, 10.92], [-3.4, 2.42, 10.92], [-2.57, 4.81, 10.85], [-5.95, 2.37, 10.85], [-6.76, 1.2, 12.95], [-3.38, 5.99, 12.95], [-2.54, 1.2, 12.95], [-5.92, 5.99, 12.95], [-6.76, 4.79, 15.02], [-3.38, 2.4, 15.02], [-2.54, 4.79, 15.02], [-5.92, 2.4, 15.02], [-6.76, 1.2, 17.1], [-3.38, 5.99, 17.1], [-2.54, 1.2, 17.1], [-5.92, 5.99, 17.1], [-6.75, 4.83, 19.21], [-3.42, 2.42, 19.18], [-2.61, 4.85, 19.21], [-5.97, 2.4, 19.18], [-6.76, 1.28, 21.35], [-3.42, 6.22, 21.21], [-2.64, 1.46, 21.4], [-5.96, 6.04, 21.3], [-6.87, 4.72, 23.27], [-3.37, 2.95, 23.54], [-2.42, 5.26, 23.3], [-5.83, 2.43, 23.37], [-0.33, 4.38, 7.23], [-17.23, 2.8, 7.23], [-16.16, 4.92, 6.61], [-19.54, 2.27, 6.61], [-0.01, 1.17, 8.73], [-16.91, 6.02, 8.73], [-16.1, 1.24, 8.83], [-19.48, 5.95, 8.83], [-0.02, 4.77, 10.92], [-16.93, 2.42, 10.92], [-16.09, 4.81, 10.85], [-19.47, 2.37, 10.85], [-20.28, 1.2, 12.95], [-16.9, 5.99, 12.95], [-16.06, 1.2, 12.95], [-19.44, 5.99, 12.95], [-20.28, 4.79, 15.02], [-16.9, 2.4, 15.02], [-16.06, 4.79, 15.02], [-19.44, 2.4, 15.02], [-20.28, 1.2, 17.1], [-16.9, 5.99, 17.1], [-16.06, 1.2, 17.1], [-19.44, 5.99, 17.1], [-0.09, 4.77, 19.07], [-16.99, 2.44, 19.05], [-16.03, 4.78, 19.14], [-19.51, 2.39, 19.2], [-0.15, 1.15, 21.28], [-16.91, 6.01, 21.18], [-16.02, 1.17, 21.03], [-19.45, 6.03, 21.08], [-0.24, 4.39, 22.61], [-17.17, 2.78, 22.47], [-16.32, 4.92, 23.35], [-19.44, 2.31, 23.31], [-15.97, 5.36, 47.14], [-19.35, 4.16, 46.94], [-17.66, 2.96, 44.05], [-17.65, 6.57, 44.14], [-15.97, 5.36, 41.09], [-19.35, 4.16, 41.09], [-17.66, 2.96, 38.08], [-17.66, 6.55, 38.08], [-15.97, 5.36, 35.08], [-19.35, 4.16, 35.08], [-17.66, 2.96, 32.07], [-17.66, 6.55, 32.07], [-15.94, 5.43, 29.08], [-19.37, 4.3, 29.13], [-17.73, 3.25, 26.18], [-17.7, 6.86, 26.32], [-19.35, 0.57, 47.14], [-2.45, 6.56, 46.94], [-0.76, 5.36, 44.05], [-0.75, 1.78, 44.14], [-19.35, 0.56, 41.09], [-2.45, 6.55, 41.09], [-0.76, 5.36, 38.08], [-0.76, 1.76, 38.08], [-19.35, 0.56, 35.08], [-2.45, 6.55, 35.08], [-0.76, 5.36, 32.07], [-0.76, 1.76, 32.07], [-19.39, 0.7, 29.15], [-2.54, 6.59, 29.08], [-0.74, 5.76, 26.18], [-1.59, 2.23, 25.6], [-5.83, 5.36, 47.14], [-9.21, 4.16, 46.94], [-7.52, 2.96, 44.05], [-7.51, 6.57, 44.14], [-5.83, 5.36, 41.09], [-9.21, 4.16, 41.09], [-7.52, 2.96, 38.08], [-7.52, 6.55, 38.08], [-5.83, 5.36, 35.08], [-9.21, 4.16, 35.08], [-7.52, 2.96, 32.07], [-7.52, 6.55, 32.07], [-5.83, 5.18, 29.03], [-9.22, 4.08, 29.09], [-7.49, 2.51, 26.24], [-7.34, 5.99, 25.72], [-2.45, 2.96, 47.14], [-5.83, 1.77, 46.94], [-4.14, 0.57, 44.05], [-4.13, 4.17, 44.14], [-2.45, 2.96, 41.09], [-5.83, 1.76, 41.09], [-4.14, 0.56, 38.08], [-4.14, 4.16, 38.08], [-2.45, 2.96, 35.08], [-5.83, 1.76, 35.08], [-4.14, 0.56, 32.07], [-4.14, 4.16, 32.07], [-2.43, 2.95, 29.08], [-5.71, 1.54, 29.08], [-4.26, 0.07, 25.74], [-4.1, 3.72, 26.2], [-9.21, 0.57, 47.14], [-12.59, 6.56, 46.94], [-10.9, 5.36, 44.05], [-10.89, 1.78, 44.14], [-9.21, 0.56, 41.09], [-12.59, 6.55, 41.09], [-10.9, 5.36, 38.08], [-10.9, 1.76, 38.08], [-9.21, 0.56, 35.08], [-12.59, 6.55, 35.08], [-10.9, 5.36, 32.07], [-10.9, 1.76, 32.07], [-9.17, 0.48, 29.11], [-12.59, 6.62, 29.02], [-10.81, 5.38, 26.12], [-10.81, 1.72, 25.97], [-12.59, 2.96, 47.14], [-15.97, 1.77, 46.94], [-14.28, 0.57, 44.05], [-14.27, 4.17, 44.14], [-12.59, 2.96, 41.09], [-15.97, 1.76, 41.09], [-14.28, 0.56, 38.08], [-14.28, 4.16, 38.08], [-12.59, 2.96, 35.08], [-15.97, 1.76, 35.08], [-14.28, 0.56, 32.07], [-14.28, 4.16, 32.07], [-12.59, 2.98, 29.05], [-15.96, 1.82, 29.01], [-14.36, 0.59, 25.91], [-14.1, 4.26, 26.02]], "largest_force_eV_per_A": 0.021}, "run_times": ["structure search with the learned potential PET-MAD and D3 (204 atoms): 243 s on 16 vCPUs (AMD EPYC).", "r²SCAN+rVV10 potentials and edges of a bulk crystal in our DFT code, 2 runs (2 to 4 atoms): 4 to 5 s each on 16 vCPUs (AMD EPYC, Intel Xeon).", "HSE06 band edges of a bulk crystal in our DFT code, 2 runs (2 to 4 atoms): 5 to 23 s each on 16 vCPUs (AMD EPYC, Intel Xeon).", "r²SCAN+rVV10 relaxation of a slab in our DFT code, 3 runs (96 to 204 atoms): 51 to 1,042 s each on 16 vCPUs (AMD EPYC, Intel Xeon).", "r²SCAN+rVV10 single point of a slab in our DFT code (204 atoms): 368 s on 60 vCPUs (Intel Xeon).", "r²SCAN+rVV10 single point of a slab in our DFT code, 2 runs (96 to 108 atoms): 78 to 184 s each on 16 vCPUs (AMD EPYC, Intel Xeon)."]}